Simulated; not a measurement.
{"series": "Thermal ALD from MoI4 and (CH3)3CNH2", "what_changes": "the film or its face", "about": "These values are gathered from the members' own records, and the series may have further members that aren't given here. A pair of members is compared in the methods that have both. The methods disagree on it if two put it in opposite orders, each by more than any stated margin, and it's otherwise too close to tell if one is within that margin. Signs are counted likewise. A percentage is null where the mean size is within the margin. Agreement between methods doesn't show that they're right.", "quantities": [{"quantity": "the lowest temperature at which the precursor by itself goes on depositing its metal, or a carbide, nitride, oxide or phosphide of it, in K", "methods_and_checks": ["Our own mean-field simulations of thermal ALD on one face of the film, every 25 °C from 50 to 650 °C, with rate constants from plane-wave DFT: rev-vdW-DF2's structures and vibrations, and each functional's single points. Doses are 10 Pa of the precursor for 2 s and 100 Pa of each co-reactant for 10 s. optB88-vdW is close kin to rev-vdW-DF2, and RPBE has no dispersion, which can give a molecule a false barrier to landing. The model has only the film's own surface and buries free carbon only where a quantity says so, so it can miss the decomposition that ends a real window. It assumes that by-products never return, so that an uphill cycle can run, that a dose of Si or B limits itself, and that just one layer of a compound film can react in a cycle, and mixes freely. It also assumes that H and a co-reactant's own species don't crowd the precursor's, though in DFT's layers they do. Many windows rest on that, so a note gives rev-vdW-DF2's value with shared crowding where it differs. Each cycle has its own list of steps, whose choice can change a carbon-bearing precursor's growth hundreds of times, and decide whether there is any. A full layer can jam, since a step's products need their whole size in it, which can give a false lack of growth. Growth can be very sensitive to those sizes: making one residue 7% smaller cut one cycle's a hundredfold, and giving fragments that differ only in H their own sizes, in place of one, moved some onsets by over 200 K, in several functionals alike. Growth counts as the film's where it's near its composition, the precursor doesn't go on depositing with its residues, and no one foreign solid stays favoured, with over one atom a nm² of its foreign elements on the face, through all the doses (in unlimited growth, the precursor's) of the last cycle, or of most of the last ones where they swing. One usually is after some dose, so a real film may be impure. Growth doesn't count as self-limited where a longer dose of the precursor, or of a co-reactant with Al or Zn, was found to raise the deposit steeply, to several layers. All four functionals put every checked deposition from a halide, a carbonyl or RuO4 too far uphill, by about half of its enthalpy's mean size, so a lack of growth, or etching, may be false even where they agree. This model missed our pass mark against published processes (70% of each outcome right, and temperatures within 50 K, better than guessing their median and 75% in order). So did an earlier version, whose cases guided its changes. It ran at its own doses, on flat faces, and is fitted to no case, but wasn't built blind to any. Growth counted, self-limited or not, at any temperature that the paper tried, unless one foreign solid stayed favoured. The figures are rev-vdW-DF2's. Its new cases are too few for a pass. Of 6 processes that grew the metal, it grew it in 3, but all of those are just old cases with one more dose. In 6 that grew an oxide or a nitride, it grew no metal, but nothing else either. For 7 precursors, its temperatures of decomposition were a mean 219 K from the published ones (42% of the absolute temperature; +162 K with its sign), or 120 K (23%; +40 K) if their carbon can become graphite, against 85 K for guessing their median. Many of the published ones are only upper bounds, and one is disputed. On the old cases, which are no test of the changes, it grew the metal in 19 of the 24 that did (RPBE in 4, and rev-vdW-DF2 in 2 if every adsorbate crowds every other), and wrongly in 3 of the 11 that didn't. It was off by 78 K (16%; +58 K) in 18 lowest reported temperatures of growth, against 47 K for guessing, and by 267 K (50%; +255 K) in 8 of decomposition, or 126 K (24%; +37 K) with graphite, against 86 K. Temperatures outside 50 to 650 °C count as those ends, and without graphite 9 of the 15 precursors didn't decompose below 650 °C. Most of the processes that grew the metal burn the ligands of Ru, Rh or Ir, and none confirms the model's growth from a chloride, or of a silicide or an aluminide. The model also missed our pass mark on published processes for Co, Cu, Ni, Pt, W and four nitrides, with no silicide or aluminide among them. They were listed beforehand, but the model was then changed after runs on closely related cycles, and a few weren't calculated. In rev-vdW-DF2 it grew the metal in 13 of 15 that did (7 if every adsorbate crowds every other, and 4 in RPBE), though two of those were only a Cu precursor's own decomposition. The count stayed at 13 until more of nitrogen's steps were added, which made it 14, but that came after these results had been seen, so the gain is no test. It grew the metal in just 2 of 12 more that had been set aside as poorer tests. It grew a conducting nitride in 2 of 10 that did, and only from 450 °C. Of 28 that gave an oxide, another nitride or nothing, it wrongly grew the conductor in 11 (4 with that crowding), and nothing in 14. With O₂ or O₃ as the only co-reactant, all 12 processes of Co, Cu, Ni and W really gave oxides, but it gave the metal in 7. It was off by a mean 122 K (23% of the absolute temperature; +89 K with its sign) in 11 lowest reported temperatures of growth, most of all on the nitrides, against 79 K for guessing their median. In 11 temperatures of decomposition, many only bounds and none on Cu or Ni, it was off by 264 K (51%; +264 K), or 135 K (26%; +84 K) with graphite, against 66 K. Those figures count as 650 °C the 2 that didn't grow below that, and the 7 that didn't decompose (1 with graphite)."], "members": [{"member": "Mo(110)", "note": "MoI3 leaves as fast as its vapour pressure in the model allows at 400 to 425 °C in rev-vdW-DF2; 425 to 525 °C in r²SCAN+rVV10; 425 to 450 °C in optB88-vdW. That rate is an upper bound, and the pressure can be several powers of ten off, so any etching, onset or end of growth there is unsure. In rev-vdW-DF2 MoI4's dose is over 10,000 times its vapour pressure at 50 to 75 °C, so it would probably just condense there. The model doesn't let it, so any growth there may be false.", "rev-vdW-DF2": 523.0, "r²SCAN+rVV10": 623.0, "optB88-vdW": 548.0, "RPBE": 448.0}, {"member": "β-Mo₂N(001)", "note": "On a nitride the model has only some of the states through which a real cycle may run, and the metal has to lose its halogens and organic ligands before it joins the film. That can decide the outcome, so a lack of growth may be false. Any metal from the precursor by itself grows at this compound face's rates, though it would soon cover the face, so such growth may be false. MoI3 leaves as fast as its vapour pressure in the model allows at 400 to 450 °C in rev-vdW-DF2; 425 to 550 °C in r²SCAN+rVV10; 425 to 475 °C in optB88-vdW. That rate is an upper bound, and the pressure can be several powers of ten off, so any etching, onset or end of growth there is unsure. In rev-vdW-DF2 MoI4's dose is over 10,000 times its vapour pressure at 50 to 75 °C, so it would probably just condense there. The model doesn't let it, so any growth there may be false.", "rev-vdW-DF2": 573.0, "r²SCAN+rVV10": 673.0, "optB88-vdW": 598.0, "RPBE": 598.0}], "agreement": {"margin": 25.0, "all methods but RPBE": {"on_each_member's_sign": {"agree": 2, "disagree": 0}, "on_each_pair's_order": {"agree": 1, "disagree": 0}}, "all methods": {"on_each_member's_sign": {"agree": 2, "disagree": 0}, "on_each_pair's_order": {"agree": 1, "disagree": 0}}, "r²SCAN+rVV10 against rev-vdW-DF2": {"on_each_member's_sign": {"agree": 2, "disagree": 0}, "on_each_pair's_order": {"agree": 1, "disagree": 0}, "mean_difference": 100.0, "mean_absolute_difference_as_percent_of_the_mean_size": 18.2, "mean_absolute_difference_in_changes_between_members_as_percent_of_their_mean_size": 0.0}, "optB88-vdW against rev-vdW-DF2": {"on_each_member's_sign": {"agree": 2, "disagree": 0}, "on_each_pair's_order": {"agree": 1, "disagree": 0}, "mean_difference": 25.0, "mean_absolute_difference_as_percent_of_the_mean_size": 4.6, "mean_absolute_difference_in_changes_between_members_as_percent_of_their_mean_size": 0.0}, "RPBE against rev-vdW-DF2": {"on_each_member's_sign": {"agree": 2, "disagree": 0}, "on_each_pair's_order": {"agree": 1, "disagree": 0}, "mean_difference": -25.0, "mean_absolute_difference_as_percent_of_the_mean_size": 9.1, "mean_absolute_difference_in_changes_between_members_as_percent_of_their_mean_size": 200.0}}}, {"quantity": "the width of the film's window of self-limited growth up to 400 °C, in K (25 for each temperature in it)", "methods_and_checks": ["Our own mean-field simulations of thermal ALD on one face of the film, every 25 °C from 50 to 650 °C, with rate constants from plane-wave DFT: rev-vdW-DF2's structures and vibrations, and each functional's single points. Doses are 10 Pa of the precursor for 2 s and 100 Pa of each co-reactant for 10 s. optB88-vdW is close kin to rev-vdW-DF2, and RPBE has no dispersion, which can give a molecule a false barrier to landing. The model has only the film's own surface and buries free carbon only where a quantity says so, so it can miss the decomposition that ends a real window. It assumes that by-products never return, so that an uphill cycle can run, that a dose of Si or B limits itself, and that just one layer of a compound film can react in a cycle, and mixes freely. It also assumes that H and a co-reactant's own species don't crowd the precursor's, though in DFT's layers they do. Many windows rest on that, so a note gives rev-vdW-DF2's value with shared crowding where it differs. Each cycle has its own list of steps, whose choice can change a carbon-bearing precursor's growth hundreds of times, and decide whether there is any. A full layer can jam, since a step's products need their whole size in it, which can give a false lack of growth. Growth can be very sensitive to those sizes: making one residue 7% smaller cut one cycle's a hundredfold, and giving fragments that differ only in H their own sizes, in place of one, moved some onsets by over 200 K, in several functionals alike. Growth counts as the film's where it's near its composition, the precursor doesn't go on depositing with its residues, and no one foreign solid stays favoured, with over one atom a nm² of its foreign elements on the face, through all the doses (in unlimited growth, the precursor's) of the last cycle, or of most of the last ones where they swing. One usually is after some dose, so a real film may be impure. Growth doesn't count as self-limited where a longer dose of the precursor, or of a co-reactant with Al or Zn, was found to raise the deposit steeply, to several layers. All four functionals put every checked deposition from a halide, a carbonyl or RuO4 too far uphill, by about half of its enthalpy's mean size, so a lack of growth, or etching, may be false even where they agree. This model missed our pass mark against published processes (70% of each outcome right, and temperatures within 50 K, better than guessing their median and 75% in order). So did an earlier version, whose cases guided its changes. It ran at its own doses, on flat faces, and is fitted to no case, but wasn't built blind to any. Growth counted, self-limited or not, at any temperature that the paper tried, unless one foreign solid stayed favoured. The figures are rev-vdW-DF2's. Its new cases are too few for a pass. Of 6 processes that grew the metal, it grew it in 3, but all of those are just old cases with one more dose. In 6 that grew an oxide or a nitride, it grew no metal, but nothing else either. For 7 precursors, its temperatures of decomposition were a mean 219 K from the published ones (42% of the absolute temperature; +162 K with its sign), or 120 K (23%; +40 K) if their carbon can become graphite, against 85 K for guessing their median. Many of the published ones are only upper bounds, and one is disputed. On the old cases, which are no test of the changes, it grew the metal in 19 of the 24 that did (RPBE in 4, and rev-vdW-DF2 in 2 if every adsorbate crowds every other), and wrongly in 3 of the 11 that didn't. It was off by 78 K (16%; +58 K) in 18 lowest reported temperatures of growth, against 47 K for guessing, and by 267 K (50%; +255 K) in 8 of decomposition, or 126 K (24%; +37 K) with graphite, against 86 K. Temperatures outside 50 to 650 °C count as those ends, and without graphite 9 of the 15 precursors didn't decompose below 650 °C. Most of the processes that grew the metal burn the ligands of Ru, Rh or Ir, and none confirms the model's growth from a chloride, or of a silicide or an aluminide. The model also missed our pass mark on published processes for Co, Cu, Ni, Pt, W and four nitrides, with no silicide or aluminide among them. They were listed beforehand, but the model was then changed after runs on closely related cycles, and a few weren't calculated. In rev-vdW-DF2 it grew the metal in 13 of 15 that did (7 if every adsorbate crowds every other, and 4 in RPBE), though two of those were only a Cu precursor's own decomposition. The count stayed at 13 until more of nitrogen's steps were added, which made it 14, but that came after these results had been seen, so the gain is no test. It grew the metal in just 2 of 12 more that had been set aside as poorer tests. It grew a conducting nitride in 2 of 10 that did, and only from 450 °C. Of 28 that gave an oxide, another nitride or nothing, it wrongly grew the conductor in 11 (4 with that crowding), and nothing in 14. With O₂ or O₃ as the only co-reactant, all 12 processes of Co, Cu, Ni and W really gave oxides, but it gave the metal in 7. It was off by a mean 122 K (23% of the absolute temperature; +89 K with its sign) in 11 lowest reported temperatures of growth, most of all on the nitrides, against 79 K for guessing their median. In 11 temperatures of decomposition, many only bounds and none on Cu or Ni, it was off by 264 K (51%; +264 K), or 135 K (26%; +84 K) with graphite, against 66 K. Those figures count as 650 °C the 2 that didn't grow below that, and the 7 that didn't decompose (1 with graphite)."], "members": [{"member": "Mo(110)", "note": "MoI3 leaves as fast as its vapour pressure in the model allows at 400 to 425 °C in rev-vdW-DF2; 425 to 550 °C in r²SCAN+rVV10; 425 to 450 °C in optB88-vdW. That rate is an upper bound, and the pressure can be several powers of ten off, so any etching, onset or end of growth there is unsure. In rev-vdW-DF2 MoI4's dose is over 10,000 times its vapour pressure at 50 to 75 °C, so it would probably just condense there. The model doesn't let it, so any growth there may be false.", "rev-vdW-DF2": 0.0, "r²SCAN+rVV10": 0.0, "optB88-vdW": 0.0, "RPBE": 0.0}, {"member": "β-Mo₂N(001)", "note": "On a nitride the model has only some of the states through which a real cycle may run, and the metal has to lose its halogens and organic ligands before it joins the film. That can decide the outcome, so a lack of growth may be false. In rev-vdW-DF2 a deposit of another composition grows at 275 to 650 °C, which doesn't count as the film. At 275 °C the solids gain 0 N for each Mo. Any metal from the precursor by itself grows at this compound face's rates, though it would soon cover the face, so such growth may be false. MoI3 leaves as fast as its vapour pressure in the model allows at 400 to 450 °C in rev-vdW-DF2; 425 to 575 °C in r²SCAN+rVV10; 425 to 500 °C in optB88-vdW. That rate is an upper bound, and the pressure can be several powers of ten off, so any etching, onset or end of growth there is unsure. In rev-vdW-DF2 MoI4's dose is over 10,000 times its vapour pressure at 50 to 75 °C, so it would probably just condense there. The model doesn't let it, so any growth there may be false.", "rev-vdW-DF2": 0.0, "r²SCAN+rVV10": 0.0, "optB88-vdW": 0.0, "RPBE": 0.0}], "agreement": {"margin": 25.0, "all methods but RPBE": {"on_each_member's_sign": {"agree": 0, "disagree": 0, "too_close_to_tell": 2}, "on_each_pair's_order": {"agree": 0, "disagree": 0, "too_close_to_tell": 1}}, "all methods": {"on_each_member's_sign": {"agree": 0, "disagree": 0, "too_close_to_tell": 2}, "on_each_pair's_order": {"agree": 0, "disagree": 0, "too_close_to_tell": 1}}, "r²SCAN+rVV10 against rev-vdW-DF2": {"on_each_member's_sign": {"agree": 0, "disagree": 0, "too_close_to_tell": 2}, "on_each_pair's_order": {"agree": 0, "disagree": 0, "too_close_to_tell": 1}, "mean_difference": 0.0, "mean_absolute_difference_as_percent_of_the_mean_size": null, "mean_absolute_difference_in_changes_between_members_as_percent_of_their_mean_size": null}, "optB88-vdW against rev-vdW-DF2": {"on_each_member's_sign": {"agree": 0, "disagree": 0, "too_close_to_tell": 2}, "on_each_pair's_order": {"agree": 0, "disagree": 0, "too_close_to_tell": 1}, "mean_difference": 0.0, "mean_absolute_difference_as_percent_of_the_mean_size": null, "mean_absolute_difference_in_changes_between_members_as_percent_of_their_mean_size": null}, "RPBE against rev-vdW-DF2": {"on_each_member's_sign": {"agree": 0, "disagree": 0, "too_close_to_tell": 2}, "on_each_pair's_order": {"agree": 0, "disagree": 0, "too_close_to_tell": 1}, "mean_difference": 0.0, "mean_absolute_difference_as_percent_of_the_mean_size": null, "mean_absolute_difference_in_changes_between_members_as_percent_of_their_mean_size": null}}}]}